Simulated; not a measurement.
{"formula": "CaGdO(BO3)", "space_group": "Pnma", "property": "effective masses", "method": {"name": "r²SCAN without spin–orbit coupling or phonons, as the bare bands' conductivity masses, averaged over each edge's carriers at 300 K", "program": "The DFT code and BoltzTraP2 26.3.1", "known_error": "We have no test on magnets or on bands as narrow as its holes', whose masses depend strongly on the functional, and whose real carriers often hop as small polarons."}, "notes": ["A carrier's mass is the harmonic mean over directions.", "The distance to the next band is the least at one k-point, among the states within 0.1 eV of the edge.", "Spin–orbit coupling on its heavy atoms can change the masses markedly.", "The moments are held in their order, which a real crystal may have lost at 300 K. Another order, even of nearly the same energy, can halve or double a heavy mass.", "The remaining notes are on the crystal's structure and ground state.", "The gap in r²SCAN is typically 20 to 30% too narrow, by our tests.", "r²SCAN can choose the wrong magnetic order, or give one to a crystal that really has none."], "values": {"electron_mass_mₑ": 0.66, "electron_masses_by_direction_mₑ": {"along b": 0.46, "along c": 0.77, "along a": 0.93}, "electron_density_of_states_mass_mₑ": 0.66, "effective_density_of_conduction_states_at_300_K_per_cm3": 1.3e+19, "conduction_bottom_at": "Γ", "distance_to_the_next_conduction_band_of_its_spin_eV": 0.28, "hole_mass_mₑ": 3.7, "hole_masses_by_direction_mₑ": {"along c": 2.2, "along a": 3.7, "along b": 12}, "hole_density_of_states_mass_mₑ": 4.3, "effective_density_of_valence_states_at_300_K_per_cm3": 2.2e+20, "valence_top_at": "Γ", "distance_to_the_next_valence_band_of_its_spin_eV": 0.0}, "structure": {"cell": {"a": 10.476, "b": 3.627, "c": 9.744}, "sites": [["Ca", "4c", 0.0825, 0.25, 0.1756], ["Gd", "4c", 0.1158, 0.25, 0.5875], ["B", "4c", 0.1974, 0.25, 0.8688], ["O", "4c", 0.0051, 0.25, 0.3874], ["O", "4c", 0.0665, 0.25, 0.8452], ["O", "4c", 0.2435, 0.25, 0.0015], ["O", "4c", 0.2785, 0.25, 0.7559]], "relaxed_in": "r²SCAN", "starting_structure": "a guess, made by putting other elements into another crystal's structure, and relaxing or resizing it with learned potentials"}, "ground_state": {"method": "r²SCAN", "program": "dft", "energy_above_hull_meV_per_atom": 0, "magnetic_order": "antiferromagnetic"}, "run_times": {"this_property": ["r²SCAN single point with band energies, 6 runs (28 atoms, 108 k-points, spin-polarised): from 26 s (bands at 36 k-points) to 5.8 min (bands at 320 k-points) on 16 vCPUs, summing to 18 min.", "BoltzTraP2, band interpolation and Boltzmann transport (28 atoms, 22 bands, 472 irreducible k-points): 15 s on 4 vCPUs (Intel Xeon).", "Together these used 4.7 vCPU-hours."]}}